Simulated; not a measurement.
{"series": "Core-level shifts of the host's atoms around a guest on a site of Ge next to N on a site of Ge in germanium", "what_changes": "the guest and the charge, and with them at times the shape or the kind of site", "about": "These values are gathered from the members' own records, and the series may have further members that aren't given here. A pair of members is compared in the methods that have both. The methods disagree on it if two put it in opposite orders, each by more than any stated margin, and it's otherwise too close to tell if one is within that margin. Signs are counted likewise. A percentage is null where the mean size is within the margin. Agreement between methods doesn't show that they're right.", "quantities": [{"quantity": "the Ge 2p shift of the defect's own Ge, or else of the one whose bonds it changes most, or if our count of bonds finds none, of the one within 5.5 Å that has the largest initial-state shift, against its own site in the perfect crystal (or, if it's on none, the mean of the sites), in eV", "methods_and_checks": ["Each is a ΔSCF shift in VASP, with a whole core hole, on r²SCAN's structure in a cell of 216 sites, and is positive for a higher binding energy. A small v is a vacancy. This method missed its lab check: r²SCAN's shifts of hosts' atoms were a mean 56% off those measured for the same bonds at surfaces, at interfaces and in films, mostly too large at charged defects and too small at neutral ones, and its shifts of guests were 89% off. That of Si–H in silicon had the wrong sign, and no metal's line was checked. With one k-point, atoms that should be alike beside a deep defect in silicon can differ in their places and shifts, and the most shifted of them is the one given. This host's narrow gap probably gives it the same error."], "members": [{"member": "Al_Ge–N_Ge(-2)", "note": "The Ge is on or near a site of its own, 1.9 Å from the nearest part of the defect, and has 1 N at 1.91 Å and 3 Ge at 2.44 to 2.55 Å.", "r²SCAN": 0.06, "HSE06": 0.08, "PBEsol": 0.03}, {"member": "Al_Ge–N_Ge(0)", "note": "The Ge is on or near a site of its own, 2.5 Å from the nearest part of the defect, and has 3 Ge at 2.44 to 2.48 Å and 1 Al at 2.51 Å.", "r²SCAN": -0.38, "HSE06": -0.39}, {"member": "As_Ge–N_Ge(0)", "note": "The Ge is on or near a site of its own, 1.9 Å from the nearest part of the defect, and has 1 N at 1.94 Å and 3 Ge at 2.45 to 2.53 Å.", "r²SCAN": 0.44, "HSE06": 0.48, "PBEsol": 0.39}, {"member": "B_Ge–N_Ge(0)", "note": "The Ge is on or near a site of its own, 2.0 Å from the nearest part of the defect, and has 1 N at 1.96 Å and 3 Ge at 2.47 to 2.52 Å. With the hole the lowest empty level lies only 0.13 eV in PBEsol above the highest filled one, at this k-point. So some charge may have fallen towards that hole, or another final state may lie close by, and this shift is less sure.", "r²SCAN": 0.47, "HSE06": 0.49, "PBEsol": 0.41}, {"member": "Bi_Ge–N_Ge(0)", "note": "The Ge is on or near a site of its own, 2.0 Å from the nearest part of the defect, and has 1 N at 1.95 Å and 3 Ge at 2.44 to 2.54 Å.", "r²SCAN": 0.47, "HSE06": 0.5, "PBEsol": 0.41}, {"member": "C_Ge–N_Ge(-1)", "note": "The Ge is on or near a site of its own, 1.9 Å from the nearest part of the defect, and has 1 N at 1.94 Å and 3 Ge at 2.46 to 2.52 Å.", "r²SCAN": 0.3, "HSE06": 0.32}, {"member": "C_Ge–N_Ge(-3)", "note": "The Ge is on or near a site of its own, 1.9 Å from the nearest part of the defect, and has 1 N at 1.87 Å and 3 Ge at 2.44 to 2.45 Å.", "r²SCAN": -0.18, "HSE06": -0.19}, {"member": "Ga_Ge–N_Ge(0)", "note": "The Ge is on or near a site of its own, 2.1 Å from the nearest part of the defect, and has 1 N at 2.08 Å and 3 Ge at 2.50 to 2.52 Å. With the hole the lowest empty level lies only 0.10 eV in r²SCAN above the highest filled one, at this k-point. So some charge may have fallen towards that hole, or another final state may lie close by, and this shift is less sure.", "r²SCAN": 0.64, "HSE06": 0.7}, {"member": "In_Ge–N_Ge(0)", "note": "The Ge is on or near a site of its own, 2.1 Å from the nearest part of the defect, and has 1 N at 2.06 Å and 3 Ge at 2.48 to 2.52 Å. With the hole the lowest empty level lies only 0.16 eV in r²SCAN and 0.04 eV in PBEsol above the highest filled one, at this k-point, and the far atoms feel only part of the charge that they do of a hole in the perfect crystal (65% in PBEsol). So some charge may have fallen towards that hole, or another final state may lie close by, and this shift is less sure.", "r²SCAN": 0.63, "HSE06": 0.69, "PBEsol": 0.52}, {"member": "N_Ge–N_Ge(0)", "note": "The Ge is on or near a site of its own, 1.9 Å from the nearest part of the defect, and has 1 N at 1.94 Å and 3 Ge at 2.46 to 2.52 Å.", "r²SCAN": 0.45, "HSE06": 0.47}], "agreement": {"margin": 0.1, "all methods": {"on_each_member's_sign": {"agree": 9, "disagree": 0, "too_close_to_tell": 1}, "on_each_pair's_order": {"agree": 38, "disagree": 0, "too_close_to_tell": 7}}, "HSE06 against r²SCAN": {"on_each_member's_sign": {"agree": 9, "disagree": 0, "too_close_to_tell": 1}, "on_each_pair's_order": {"agree": 38, "disagree": 0, "too_close_to_tell": 7}, "mean_difference": 0.025, "mean_absolute_difference_as_percent_of_the_mean_size": 7.2, "mean_absolute_difference_in_changes_between_members_as_percent_of_their_mean_size": 7.2}, "PBEsol against r²SCAN": {"on_each_member's_sign": {"agree": 4, "disagree": 0, "too_close_to_tell": 1}, "on_each_pair's_order": {"agree": 7, "disagree": 0, "too_close_to_tell": 3}, "mean_difference": -0.062, "mean_absolute_difference_as_percent_of_the_mean_size": 15.0, "mean_absolute_difference_in_changes_between_members_as_percent_of_their_mean_size": 14.5}}}]}